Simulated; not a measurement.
{"series": "Adsorption of Hacac on hexagonal La₂O₃(0001)", "what_changes": "how the surface is ended", "about": "These values are gathered from the members' own records, and the series may have further members that aren't given here. A pair of members is compared in the methods that have both. The methods disagree on it if two put it in opposite orders, each by more than any stated margin, and it's otherwise too close to tell if one is within that margin. Signs are counted likewise. A percentage is null where the mean size is within the margin. Agreement between methods doesn't show that they're right.", "quantities": [{"quantity": "adsorption energy, in eV", "methods_and_checks": ["Plane-wave PAW DFT, with one adsorbate in a periodic slab's cell. A learned potential proposed the poses, r²SCAN+rVV10 relaxed the best, and the other functionals took its lowest structure, which they relaxed again on metals and left as it was elsewhere, so another form may be lower in them. Each value is for the lowest structure found in which the adsorbate stays whole, counted from the clean slab and the free adsorbate, and is negative for binding. A member that reacted in every start, or in effect in its lowest structure, is missing. Reactions weren't searched for and no barrier was calculated, so a member with no remark on a lower product may be only metastable too. Members can also differ in their cell, as each one's coverage shows, and unlike surfaces in their slab's thickness and in how fully they're ended."], "members": [{"member": "bare hexagonal La₂O₃(0001)", "note": "0.8 per nm²; O bonded to the surface's La at 2.48 Å; the search also met a lower product of a reaction, at -1.92 eV in r²SCAN+rVV10", "r²SCAN+rVV10": -1.47, "rev-vdW-DF2": -1.15, "RPBE-D3": -0.79, "HSE06-D3": -1.76, "ωB97M-V": -1.65}, {"member": "fluorinated hexagonal La₂O₃(0001), with 15.0 F per nm²", "note": "0.8 per nm²; O bonded to the surface's La at 2.57 Å; counted from a metastable form of the clean slab; its class is unchecked against measurements", "r²SCAN+rVV10": -1.25, "rev-vdW-DF2": -1.02, "RPBE-D3": -0.91, "HSE06-D3": -1.24, "ωB97M-V": -1.32}, {"member": "hydroxylated hexagonal La₂O₃(0001), with 10.0 OH per nm²", "note": "0.8 per nm²; O bonded to the surface's La at 2.67 Å, with 1 O–H bond of the slab opened; counted from a metastable form of the clean slab; the search also met a lower product of a reaction, at -1.63 eV in r²SCAN+rVV10; its class is unchecked against measurements", "r²SCAN+rVV10": -1.17, "rev-vdW-DF2": -0.87, "RPBE-D3": -0.55, "HSE06-D3": -1.33, "ωB97M-V": -1.26}], "agreement": {"margin": 0.05, "all methods": {"on_each_member's_sign": {"agree": 3, "disagree": 0}, "on_each_pair's_order": {"agree": 1, "disagree": 2}}, "rev-vdW-DF2 against r²SCAN+rVV10": {"on_each_member's_sign": {"agree": 3, "disagree": 0}, "on_each_pair's_order": {"agree": 3, "disagree": 0}, "mean_difference": 0.283, "mean_absolute_difference_as_percent_of_the_mean_size": 21.9, "mean_absolute_difference_in_changes_between_members_as_percent_of_their_mean_size": 30.0}, "RPBE-D3 against r²SCAN+rVV10": {"on_each_member's_sign": {"agree": 3, "disagree": 0}, "on_each_pair's_order": {"agree": 2, "disagree": 1}, "mean_difference": 0.547, "mean_absolute_difference_as_percent_of_the_mean_size": 42.2, "mean_absolute_difference_in_changes_between_members_as_percent_of_their_mean_size": 113.3}, "HSE06-D3 against r²SCAN+rVV10": {"on_each_member's_sign": {"agree": 3, "disagree": 0}, "on_each_pair's_order": {"agree": 2, "disagree": 1}, "mean_difference": -0.147, "mean_absolute_difference_as_percent_of_the_mean_size": 11.8, "mean_absolute_difference_in_changes_between_members_as_percent_of_their_mean_size": 100.0}, "ωB97M-V against r²SCAN+rVV10": {"on_each_member's_sign": {"agree": 3, "disagree": 0}, "on_each_pair's_order": {"agree": 3, "disagree": 0}, "mean_difference": -0.113, "mean_absolute_difference_as_percent_of_the_mean_size": 8.7, "mean_absolute_difference_in_changes_between_members_as_percent_of_their_mean_size": 36.7}}}]}